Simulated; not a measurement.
{"formula": "MgMoNi6", "space_group": "P4/mmm", "property": "plasma frequency and Fermi velocity", "method": {"name": "r²SCAN", "program": "The DFT code and BoltzTraP2 26.3.1", "known_error": "In our tests on 28 metals, its plasma frequencies missed the measured ones by 13% in the median and were mostly too high, most of all in the magnets Fe and FeSn, at 1.7 and 2.6 times the measured."}, "notes": ["BoltzTraP2 interpolated the bands from 216 irreducible k-points. The sums over the Fermi surface are at 300 K, without spin–orbit coupling. The plasma frequency is Drude's, unscreened. All electrons are taken to have one mean free path λ, which isn't calculated. Correlations that make electrons heavier are left out."], "structure": {"cell": {"a": 3.597, "c": 7.168}, "sites": [["Mg", "1a", 0, 0, 0], ["Mo", "1b", 0, 0, 0.5], ["Ni", "1c", 0.5, 0.5, 0], ["Ni", "1d", 0.5, 0.5, 0.5], ["Ni", "4i", 0, 0.5, 0.2584]], "relaxed_in": "r²SCAN", "starting_structure": "a guess, made by putting other elements into a structure that a learned potential had relaxed, and scaling its cell"}, "values": {"plasma_frequency_eV": 2.08, "rms_fermi_velocity_1e5_m_per_s": 2.92, "resistivity_times_mean_free_path_1e-16_ohm_m2": 40.2, "lowest_plasma_frequency_eV": 1.98, "highest_plasma_frequency_eV": 2.12, "resistivity_times_mean_free_path_along_best_axis_1e-16_ohm_m2": 37.7, "resistivity_times_mean_free_path_along_worst_axis_1e-16_ohm_m2": 46.5}, "ground_state": {"method": "r²SCAN", "program": "dft", "energy_above_hull_meV_per_atom": 16, "magnetic_order": "none"}, "notes_on_the_results": {"notes": ["The plasma frequency is 2.12 eV in the ab plane and 1.98 along c, with a root mean square of 2.08. On their own k-mesh, these sums have 0.22 states per eV and atom at the Fermi level.", "The resistivity times λ is 37.7 × 10⁻¹⁶ Ω m² in the ab plane and 46.5 along c, with a harmonic mean of 40.2."]}, "run_times": {"this_property": ["r²SCAN single point with band energies, 2 runs (8 atoms, 486 k-points): 8 s (bands at 90 k-points) and 12 s (bands at 216 k-points) on 4 vCPUs (AMD EPYC).", "r²SCAN single point with band energies (8 atoms, 486 k-points, bands at 320 k-points): 8 s on 16 vCPUs (AMD EPYC).", "BoltzTraP2, band interpolation and Boltzmann transport, 2 runs (8 atoms, 9 bands): 5 s (90 irreducible k-points) and 5 s (216 irreducible k-points) on 4 vCPUs (Intel Xeon).", "Together these used 4.1 vCPU-minutes."]}}